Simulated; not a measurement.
{"material": "amorphous Si₄₇Sr₄₁Ta₁₂ oxynitride with 18% N", "family": "silicate, aluminate and oxynitride glasses", "design": {"Al": 0, "Mg": 0, "Sr": 41, "La": 0, "Y": 0, "Sc": 0, "Ta": 12, "Ti": 0, "nitrogen": 18}, "nominal_atomic_percent": {"Si": 18.7, "Sr": 16.31, "Ta": 4.77, "O": 49.38, "N": 10.84}, "method": "One small cell of this glass, which a learned potential quenched from the melt. r²SCAN in the DFT code relaxed the atoms without spin, in a cell whose volume the potential had set, and HSE06 was run on the result. A gap lies between a cell's highest filled and lowest empty levels at Γ, so tail and defect states count. The formation energy is from the elements' crystals and O₂ and N₂ molecules, with no correction. The quench is many orders of magnitude faster than any real melt's, and the glass has no hydrogen or pores, so a deposited film may be denser or lighter. This composition may crystallise, unmix or lose nitrogen when it is really melted.", "check_against_measurements": "None of these values has been checked against measurements.", "atoms_in_the_cell": {"N": 8, "O": 38, "Si": 14, "Sr": 12, "Ta": 4}, "shows_crystalline_order": false, "formation_energy_ev_per_atom": -2.778, "r2scan_gap_ev": 3.812, "hse06_gap_ev": 4.752, "relaxation": {"converged": true, "steps": 7, "energy_change_ev": -0.182, "largest_force_left_ev_per_angstrom": 0.052}, "structure_from_the_learned_potential": {"cubic_cell_side_angstrom": 10.443, "positions_angstrom": {"N": [[9.8, 9.084, 5.44], [1.803, 3.247, 8.154], [5.767, 6.063, 0.282], [5.333, 1.191, 0.426], [4.329, 2.115, 8.78], [7.624, 10.079, 0.535], [9.354, 1.245, 7.009], [7.044, 1.162, 8.628]], "O": [[0.485, 7.431, 2.555], [8.085, 6.764, 4.22], [6.703, 1.166, 2.759], [9.604, 3.097, 3.724], [3.706, 8.168, 3.588], [3.22, 6.16, 6.019], [10.419, 9.774, 0.784], [1.333, 0.545, 6.887], [7.041, 2.628, 6.244], [5.982, 5.78, 6.328], [3.91, 7.434, 9.279], [6.117, 9.002, 8.99], [9.788, 3.964, 6.942], [3.94, 0.447, 3.88], [3.693, 4.78, 9.253], [4.367, 9.127, 7.117], [0.936, 8.452, 7.907], [5.287, 9.453, 2.009], [4.21, 3.816, 6.766], [6.672, 4.308, 2.109], [8.654, 9.465, 8.406], [1.358, 2.843, 5.197], [8.752, 9.07, 2.738], [6.527, 3.533, 9.921], [8.611, 6.59, 8.296], [3.083, 6.072, 0.966], [0.021, 2.059, 0.697], [3.581, 9.939, 9.544], [0.751, 1.142, 3.256], [2.587, 9.849, 1.799], [8.337, 5.151, 0.072], [7.041, 0.055, 6.114], [4.673, 4.79, 4.251], [1.755, 3.556, 2.702], [8.897, 7.711, 0.353], [0.275, 6.058, 9.816], [2.607, 1.651, 0.459], [0.509, 6.601, 5.083]], "Si": [[5.931, 2.091, 9.513], [4.501, 8.847, 8.684], [3.462, 3.52, 8.207], [3.834, 9.627, 2.873], [8.926, 9.125, 1.132], [7.399, 10.027, 9.27], [4.197, 6.056, 10.212], [0.725, 2.778, 3.686], [6.799, 4.793, 0.579], [4.524, 5.208, 5.847], [3.822, 1.025, 10.048], [7.658, 1.306, 6.977], [6.307, 0.247, 1.516], [9.134, 6.421, 9.82]], "Sr": [[4.674, 2.756, 2.728], [2.506, 8.495, 5.76], [1.62, 7.972, 0.21], [1.332, 4.056, 0.262], [2.321, 5.902, 3.485], [4.707, 1.012, 6.152], [7.52, 4.501, 7.811], [7.206, 7.987, 6.658], [7.685, 4.306, 4.358], [0.83, 5.87, 7.366], [8.64, 0.689, 4.136], [5.781, 6.901, 2.761]], "Ta": [[10.234, 9.793, 7.154], [9.76, 7.652, 4.032], [1.075, 0.794, 1.417], [0.54, 2.492, 6.895]]}}, "structure_relaxed_by_dft": {"cubic_cell_side_angstrom": 10.443, "positions_angstrom": {"N": [[9.84, 9.088, 5.441], [1.775, 3.289, 8.133], [5.745, 6.041, 0.275], [5.315, 1.194, 0.436], [4.315, 2.138, 8.791], [7.605, 10.081, 0.534], [9.354, 1.281, 7.007], [6.997, 1.143, 8.612]], "O": [[0.49, 7.441, 2.585], [8.104, 6.744, 4.215], [6.701, 1.188, 2.752], [9.637, 3.052, 3.767], [3.741, 8.165, 3.607], [3.241, 6.167, 5.992], [10.383, 9.773, 0.804], [1.329, 0.53, 6.835], [7.01, 2.623, 6.26], [5.99, 5.775, 6.355], [3.891, 7.44, 9.268], [6.103, 8.986, 9.011], [9.799, 3.987, 6.828], [3.964, 0.446, 3.891], [3.699, 4.797, 9.205], [4.371, 9.133, 7.13], [0.915, 8.47, 7.914], [5.314, 9.452, 2.03], [4.208, 3.807, 6.749], [6.692, 4.325, 2.105], [8.629, 9.456, 8.403], [1.412, 2.812, 5.188], [8.702, 9.042, 2.744], [6.502, 3.529, 9.909], [8.614, 6.583, 8.291], [3.053, 6.051, 0.931], [0.025, 2.075, 0.774], [3.571, 9.953, 9.529], [0.821, 1.129, 3.244], [2.619, 9.834, 1.817], [8.321, 5.149, 0.056], [7.05, 0.045, 6.106], [4.714, 4.774, 4.26], [1.761, 3.596, 2.718], [8.871, 7.705, 0.367], [0.25, 6.055, 9.836], [2.567, 1.642, 0.429], [0.495, 6.555, 5.07]], "Si": [[5.914, 2.082, 9.518], [4.493, 8.851, 8.697], [3.438, 3.53, 8.181], [3.851, 9.62, 2.887], [8.89, 9.119, 1.15], [7.38, 10.024, 9.267], [4.182, 6.052, 10.192], [0.76, 2.771, 3.683], [6.789, 4.785, 0.568], [4.542, 5.211, 5.844], [3.805, 1.031, 10.042], [7.658, 1.3, 6.968], [6.305, 0.25, 1.526], [9.118, 6.428, 9.817]], "Sr": [[4.662, 2.783, 2.751], [2.508, 8.514, 5.791], [1.594, 7.947, 0.252], [1.322, 4.053, 0.253], [2.325, 5.935, 3.496], [4.732, 1.027, 6.166], [7.555, 4.483, 7.82], [7.2, 7.985, 6.685], [7.741, 4.301, 4.36], [0.806, 5.908, 7.374], [8.65, 0.672, 4.132], [5.86, 6.934, 2.736]], "Ta": [[10.258, 9.815, 7.152], [9.785, 7.629, 4.059], [1.059, 0.768, 1.413], [0.534, 2.516, 6.855]]}}, "run_times": ["a learned potential's quench at 7 K/ps in LAMMPS, 4 melts to a run, 4 runs (397 to 400 atoms): 3,220 to 4,303 s each on 4 vCPUs (AMD EPYC).", "a learned potential's quench of 6 small cells in LAMMPS (78 atoms): 233 s on 4 vCPUs (AMD EPYC).", "r²SCAN relaxation, 6 runs (76 to 80 atoms): 28 to 88 s each on 16 vCPUs (AMD EPYC).", "r²SCAN single point, 6 runs (76 to 80 atoms): 6 to 11 s each on 16 vCPUs (AMD EPYC).", "HSE06 single point, 6 runs (76 to 80 atoms): 14 to 69 s each on 16 vCPUs (AMD EPYC, Intel Xeon)."]}